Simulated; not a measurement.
{"formula": "Mg9Ge5", "space_group": "R-3", "property": "Bader charges", "method": {"name": "r²SCAN, with Bader's analysis of the density", "program": "our DFT code", "known_error": "In our tests on over 100 crystals, our DFT code's and VASP's mean charges of an element differed by 0.01 e in the median, and by about 0.3 e at most, in perchlorates, where our DFT code's match a calculation with all the electrons."}, "notes": ["Sites are numbered by element in the order of the structure's list, and are given only where an element's atoms differ by 0.05 e or more.", "A Bader charge is not an oxidation state: in a salt it's usually smaller, and in an alloy it also counts how the atoms share the space.", "Our own script averages the atoms' charges, and gives any maximum of the density on a bond between two like atoms of a non-metal or metalloid to those atoms."], "caution": "The crystal's structure or ground state is in some doubt; see the notes after the results.", "structure": {"cell": {"a": 12.447, "c": 12.516}, "sites": [["Mg", "18f", 0.0755, 0.224, 0.252], ["Mg", "18f", 0.0731, 0.2357, 0.5815], ["Mg", "18f", 0.0762, 0.2349, 0.9161], ["Ge", "6c", 0, 0, 0.1429], ["Ge", "6c", 0, 0, 0.3608], ["Ge", "18f", 0.0012, 0.3373, 0.7498]], "relaxed_in": "r²SCAN", "starting_structure": "a guess, made by putting other elements into another crystal's structure, and relaxing or resizing it with learned potentials"}, "values": {"mean_charges_e": {"Mg": 1.54, "Ge": -2.77}, "charges_of_unlike_sites_e": {"Ge1": -2.16, "Ge2": -2.15, "Ge3": -3.17}, "mean_basin_volumes_Å3": {"Mg": 7.2, "Ge": 43.0}}, "ground_state": {"method": "r²SCAN", "program": "our DFT code", "energy_above_hull_meV_per_atom": 68, "magnetic_order": "none"}, "notes_on_the_results": {"notes": ["The remaining notes are on the crystal's structure and ground state.", "In r²SCAN, a gap as narrow as this crystal's is often half the real one, or less."]}, "run_times": {"this_property": ["Our DFT code, r²SCAN single point with Bader charges (28 atoms, 81 k-points): 17 s on 16 vCPUs (AMD EPYC)."]}}